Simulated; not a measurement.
{"property": "local vibrational modes of a defect", "host": "diamond", "formula": "C", "defect": "B on a site of C paired with Sn on a site of C", "symbol": "B_C–Sn_C", "charge": "+1", "space_group_of_the_host": "Fd-3m", "series": ["Local modes of B on a site of C paired with another defect, in diamond", "Local modes of B_C–Sn_C in diamond, by charge", "Local modes of B_C–Sn_C(+1) across hosts"], "method": "Every value is calculated by DFT, and not measured, in the plane-wave PAW program VASP 6.6.1, and is in the meta-GGA r²SCAN unless it's under another method's name. The cell has 96 sites, on the lattice of r²SCAN in our DFT code, with one mean-value k-point, a cutoff of 500 eV and the PAW files B_GW, C_GW_new and Sn_d. Its charge has a uniform background, and its forces no correction for that. Each run began with a rough one in PBEsol, from neutral atoms, whose mismatch in charge can set off a BRMIX warning there. The form and spin that it starts from were the lowest at this charge in HSE06, in a search of many sites, shapes and spins in our DFT code, on an earlier build, in which this charge is stable for some Fermi levels. That leaves out states whose carrier spreads into the host's bands. Such a search misses a lower form in about 4% of cases. r²SCAN relaxed that start, and moved the light atom (B#1) by ±0.02 Å along three axes. The other force constants began as the perfect supercell's in r²SCAN, with guessed springs for new bonds. Those that a local mode needs were then calculated, by further moves along it, until at least 95% of it lay along calculated moves. That analysis is by our own code. To compare methods, the screened hybrid HSE06 and the GGAs PBEsol and RPBE were each set to relax the defect in that cell, and to move one light atom there along its stiffest axis. All keep that one lattice. Each method's own would change its values. There is no dispersion term, spin–orbit coupling, temperature or zero-point expansion of the lattice.", "lab_check": "For modes of heavier atoms, r²SCAN passed a check against 45 measured lines in semiconductors, with none in an oxide. It found no mode for one. Its harmonic values of the rest were 2.0% off on average and 9% at worst, and its changes between defects in one host were 8% off, with the right sign in 269 of the 270 that were over 3%. HSE06 was about 2% off, and PBEsol and RPBE 3 to 4% too low. Over both H and heavier atoms, 45 isotope shifts were 4.6% off. Most of the measured lines were read in abstracts, reviews and tables, and no mode in a gap of the host's bands was among them.", "known_error": "In 95 defects in oxides, nitrides and other crystals with wide gaps, a cell of about twice this size changed local modes by 0.5% on average and 2.6% at most, but for one that relaxed otherwise. A 2×2×2 k-mesh changed those of about 120 defects by 0.2% on average and 3% at most. Harder PAW files at 950 eV changed 115 defects' modes by 0.5% on average and 7% at most. Moving every atom changed three defects' by at most 0.2%. A mode near a band's edge can count as local in one cell and not in another, and one can be missed if it's weakly localised, above all in a gap, or if it lies mostly on a displaced neighbour. Under 1,000 cm⁻¹ HSE06's values, which come from its forces, are now and then rough. ", "definitions": "A local mode here lies outside the perfect crystal's phonon bands (over 1% above their top, or in a gap and 2.5% clear of them), and has at least 30% of its kinetic energy on the light atoms and their neighbours. The defect's other atoms may have modes of their own, which are given apart, and only where they were calculated and lie over 2% above the bands. The point group is that of the atoms within about 3 Å of the defect, to 0.05 Å. Modes that it makes degenerate are given as one, at their mean, since the cell's shape and its k-points can split them, and can lower the point group too. Wavenumbers are harmonic unless they're called anharmonic, and are for each element's commonest isotope. Whether a mode shows in infrared absorption or Raman scattering isn't calculated. A light atom's force constants and own wavenumbers are with every other atom held, along its three principal axes, and aren't lines of a spectrum. Its quartiles are those of the wavenumbers among which its kinetic energy along that axis is shared once all atoms move. Inside the host's bands these are rough, since they rest mostly on the perfect crystal's force constants, and are no sharp lines. A small v is a vacancy.", "structure_in_r²SCAN": {"shape": "One B lies 0.58 Å from a 4-fold site of C, with 3 C at 1.52 to 1.53 Å and 1 Sn at 2.00 Å. One Sn lies on a 4-fold site of C, with 6 C at 1.89 to 2.49 Å and 1 B at 2.00 Å. Those two atoms are 2.00 Å apart.", "point_group": "C3v", "atoms_Å": {"B#1": "0.000 0.000 0.000", "C#2": "1.273 0.590 0.591", "C#3": "-0.603 0.588 -1.273", "C#4": "-0.600 -1.278 0.588", "Sn#5": "1.129 -1.167 -1.163"}, "largest_force_left_eV/Å": 0.01}, "electrons_in_r²SCAN": {"net_spin_μB": 0, "least_gap_within_one_spin_at_the_k_point_eV": 1.79, "energies_of_other_net_spins_above_it_unrelaxed_eV": {"2 μB": 1.69}}, "top_of_the_host's_phonon_bands_in_r²SCAN": "1349 cm⁻¹, from the force constants of a perfect cell of 216 sites.", "local_modes": "In r²SCAN none was found about B#1, whose motion is shared among the host's own modes, or only weakly localised.", "light_atoms_in_r²SCAN": [{"atom": "B#1", "neighbours_Å": {"C#2": 1.522, "C#3": 1.526, "C#4": 1.529, "Sn#5": 1.997}, "principal_axes": [{"axis": "0.84 0.27 0.48", "force_constant_eV/Å²": 40.8, "own_wavenumber_cm⁻¹": 1003, "quartiles_cm⁻¹": [570, 940, 1350]}, {"axis": "-0.11 -0.77 0.63", "force_constant_eV/Å²": 39.3, "own_wavenumber_cm⁻¹": 986, "quartiles_cm⁻¹": [590, 900, 1300]}, {"axis": "-0.53 0.58 0.62", "force_constant_eV/Å²": 32.7, "own_wavenumber_cm⁻¹": 898, "quartiles_cm⁻¹": [900, 910, 920]}]}], "own_wavenumber_of_B#1_along_its_stiffest_axis": {"by_method_cm⁻¹": {"r²SCAN": 1003, "HSE06": 1001, "PBEsol": 991, "RPBE": 995}, "methods'_range_as_%_of_their_mean": 1.3}, "bonds_by_method_Å": {"mean from B#1 to C#2, C#3 and C#4": {"r²SCAN": 1.526, "HSE06": 1.53, "PBEsol": 1.531, "RPBE": 1.53}}, "host_crystal": {"primitive_cell_Å": ["0.0000 1.7799 -1.7799", "-1.7799 -1.7799 0.0000", "0.0000 1.7799 1.7799"], "supercell_matrices": {"96 sites": [[2, 4, 4], [0, 4, 1], [-2, 0, 3]]}}, "run_times": ["r²SCAN relaxation, force constants and local modes, in VASP, in the small cell (96 atoms): 1,735 s on 16 vCPUs (AMD EPYC).", "HSE06 relaxation and displacements, in VASP, in the small cell (96 atoms): 1,432 s on 16 vCPUs (AMD EPYC).", "PBEsol relaxation and displacements, in VASP, in the small cell (96 atoms): 208 s on 16 vCPUs (AMD EPYC).", "RPBE relaxation and displacements, in VASP, in the small cell (96 atoms): 244 s on 16 vCPUs (Intel Xeon).", "r²SCAN single point at another spin, in VASP, in the small cell (96 atoms): 114 s on 16 vCPUs (Intel Xeon)."]}